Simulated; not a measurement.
{"reaction": "Ru(C2H5)Cp(CO)2 + AlH3 → RuH(C2H5)(CO)2 + AlH2Cp", "what": "Exchange of ligands in the gas: Cp on Ru changes places with H on the Al of AlH3.", "abbreviations": {"Cp": "cyclopentadienyl, C5H5"}, "about": "One reaction of two uncharged molecules in the gas. The first is a precursor for atomic layer or chemical vapour deposition, a fragment of one or the product of its earlier exchanges, and the other a co-reactant, etchant, by-product or radical that it may meet. Such reactions run where doses overlap, and are only analogues of those on a surface. The reaction was listed by rule, so the same pair may react faster in another way, and its molecules may never have been made. Each is taken as a monomer, though some, such as BH3 and many of Al's, dimerise. Formulas show which atoms are joined, and no multiple bonds.", "method": {"program": "PySCF 2.15.1, in Gaussian basis sets with density fitting. Elements beyond Kr have scalar-relativistic core potentials, and lighter ones no relativity.", "search": "The learned potential OrbMol-v2 searched each molecule's shapes, conformers and spins. It sought the path from random guesses with the bonds half made, and by drawing the free molecules together, and followed each saddle down on both sides. Isomers of one complex are taken to interconvert freely.", "structures": "The lowest few forms of each molecule and the lowest path's saddles were relaxed in ωB97X-D3(BJ), in def2-TZVP with def2-SVP on C and H. So were that path's intermediates, and the reactants' complex and the deepest one where the potential binds them by over 34 kJ/mol, in one whole spin. That functional also gave the harmonic vibrations (by finite differences), the dipoles, the Mayer bond orders and the Hirshfeld charges, whose free atoms are spherical, spin-restricted Hartree–Fock ones. A structure that is marked as repeated is ωB97X-V's instead, as are its vibrations.", "energies": "Single points on those structures in def2-TZVPD, with no counterpoise correction. ωB97M-V is the main method, and each molecule has the spin that is lowest in it. Open shells are unrestricted, and so is a singlet saddle, pair's complex or molecule with a partly filled d shell, where ωB97X-D3(BJ) finds that lower. Those states were tested for stability only in that functional, from which the others start. The d⁰ molecules of Cr, Ru and Os were tested too, unless a doubt says otherwise, but are taken as open shells only where all four functionals prefer that by 8 kJ/mol or more, since exact exchange favours it. Other singlet molecules are restricted and untested. r²SCAN has no exact exchange, and usually puts barriers too low. Spin–orbit coupling is left out, but for the levels of free O, OH and halogen atoms, which are from separate first-order PBE0 runs in our DFT code.", "thermal_terms": "Ideal gases at 1 bar, of rigid rotors with unscaled harmonic vibrations, each in one conformer. The entropy of modes under about 100 cm⁻¹ is damped by Grimme's formula. All the methods share these terms.", "rates": "Transition-state theory from the free reactants over each saddle, with Eckart's tunnelling. That is in series with their meeting, as hard spheres 5 Å across, and with the products' parting, by detailed balance with such a meeting (or for a single product, with its falling apart at kT/h). They're forward rates, in the limit of high pressure, with any complex in a steady state. An error of 10 kJ/mol changes one eightfold at 300 °C. The shared entropies' error can be tenfold too, and isn't in the spread."}, "known_errors": ["Against measurements on small molecules, ωB97M-V missed three of our five marks. Its reaction enthalpies are off by 7 kJ/mol on average (8%) in 27 cases with no transition metal, which passed, and by 20 (24%) in 14 with one, which missed. Its 16 rates of abstraction are off threefold on average, which passed. Its 12 other rates are off twentyfold, and their changes between like cases by 106%, which missed. The worst are its only two of transition metals: Ti(NMe2)4 with NH3 is ten million times too slow, for no known reason, and Fe(CO)4 with H2, which changes spin, 20,000 times too fast. Its 20 activation energies are off by 7 kJ/mol (42%), which missed. In that order CCSD(T), which lacks that Ti case, is off by 6%, 16%, elevenfold, eightfold and 21%. Four more cases have no calculated rate. Nearly all the rates are of silanes and germanes, and none is of Mo, W, Ru, Rh or Ir, nor of an exchange between centres, a silylation, an addition to an oxo or a transfer of O.", "In 47 random cases with a rate, most of them small, a separate search from other random starts gave one over ten times higher in 1 (2%), by 300,000 times, and over ten times lower in 2.", "DFT refines only the potential's lowest saddle for a stage, unless that fails. "], "molecules": {"Ru(C2H5)Cp(CO)2": {"spin": "singlet", "reacting_bonds": ["Ru–C 2.25 Å, order 0.38; summed over that group's 5 donor atoms, 1.82"], "charges_e": ["Ru +0.33"], "dipole_D": 2.94, "symmetry_number": 1}, "AlH3": {"spin": "singlet", "reacting_bonds": ["Al–H 1.59 Å, order 0.95"], "charges_e": ["Al +0.49"], "dipole_D": 0.0, "symmetry_number": 6}, "RuH(C2H5)(CO)2": {"repeated": "So it was repeated in ωB97X-V, which gave any structure and vibrations here. ", "spin": "singlet", "reacting_bonds": ["Ru–H 1.54 Å, order 0.92"], "charges_e": ["Ru +0.28"], "dipole_D": 3.07, "symmetry_number": 1}, "AlH2Cp": {"spin": "singlet", "reacting_bonds": ["Al–C 2.23 Å, order 0.35; summed over that group's 5 donor atoms, 1.88"], "charges_e": ["Al +0.40"], "dipole_D": 1.88, "symmetry_number": 1}}, "reaction_enthalpy_at_298_K_kJ_mol": {"ωB97M-V": 101.5, "PW6B95-D3(BJ)": 91.2, "PBE0-D3(BJ)": 92.0, "r²SCAN-D4": 88.0, "range": "13.5 kJ/mol, 14% of their mean size", "signs": "agree"}, "of_which_zero_point_kJ_mol": -0.1, "reaction_entropy_at_298_K_J_mol_K": 46.2, "ωB97M-V_reaction_free_energy_at_1_bar_kJ_mol": {"100 °C": 84.1, "200 °C": 79.2, "300 °C": 74.3, "400 °C": 69.3}, "paths": [{"whole_spin": "singlet", "tries": 192, "path": "The lowest that one search found. A lower one may exist.", "another_search": "Those tries were in two searches, and the other's path is 2.3 powers of ten slower at 300 °C in ωB97M-V.", "stages": [{"saddle_between": "the reactants' complex and an intermediate with both the old and the new bonds, by descents on the potential, whose saddle is like this one", "imaginary_mode_cm-1": "285i", "enthalpy_over_the_free_reactants_at_298_K_kJ_mol": {"ωB97M-V": 45.9, "PW6B95-D3(BJ)": 35.7, "PBE0-D3(BJ)": 38.5, "r²SCAN-D4": 35.3, "range": "10.6 kJ/mol, 27% of their mean size", "signs": "agree"}, "of_which_zero_point_kJ_mol": 6.3, "entropy_at_298_K_J_mol_K": -159.2, "parting": ["Ru–C 2.27 Å, order 0.31; summed over that group's 5 donor atoms, 1.22", "Al–H 1.60 Å, order 0.78"], "forming": ["Ru–H 2.36 Å, order 0.15", "Al–C 2.31 Å, order 0.33; summed over that group's 5 donor atoms, 0.41"], "other_bonds_between_the_two": ["Ru–Al 3.09 Å, order 0.14"], "charge_on_the_first_reactants_atoms_e": 0.23, "structure_Å": "Ru 0.00 0.00 0.00; C 1.94 -0.71 -0.42; H 2.59 0.14 -0.68; H 2.36 -1.13 0.51; C 2.01 -1.73 -1.55; H 1.43 -2.64 -1.34; H 1.64 -1.32 -2.50; H 3.06 -2.06 -1.72; C -0.64 -1.31 1.89; H -0.15 -1.18 2.85; C -2.02 -0.95 1.60; H -2.77 -0.69 2.36; C -2.31 -1.40 0.30; H -3.25 -1.25 -0.23; C -1.14 -2.04 -0.23; H -1.09 -2.56 -1.19; C -0.18 -2.10 0.83; H 0.77 -2.64 0.80; C 0.07 0.81 -1.68; O 0.12 1.29 -2.72; C 0.86 1.47 0.76; O 1.40 2.35 1.25; Al -2.53 1.28 1.23; H -1.75 1.57 -0.14; H -1.95 1.92 2.56; H -4.10 1.07 1.05"}, {"no_barrier": "On the potential the free products can fall together into an intermediate with both the old and the new bonds with no barrier. ωB97X-D3(BJ) single points at 19 places on that approach, from +32 to -123 kJ/mol over those molecules in their lowest spins, show none over 4 kJ/mol, though one between two of them wouldn't show, and that functional and basis tend to bind more than ωB97M-V does."}], "lowest_complexes_found": [{"what": "an intermediate with both the old and the new bonds", "enthalpy_over_the_free_reactants_at_298_K_kJ_mol": {"ωB97M-V": -68.4, "PW6B95-D3(BJ)": -70.6, "PBE0-D3(BJ)": -78.8, "r²SCAN-D4": -78.3, "range": "10.4 kJ/mol, 14% of their mean size", "signs": "agree"}, "entropy_at_298_K_J_mol_K": -154.3, "parting": ["Ru–C 2.57 Å, order 0.25; summed over that group's 5 donor atoms, 0.49", "Al–H 1.78 Å, order 0.49"], "forming": ["Ru–H 1.74 Å, order 0.43", "Al–C 2.02 Å, order 0.74; summed over that group's 5 donor atoms, 1.07"], "other_bonds_between_the_two": ["Ru–Al 2.44 Å, order 0.54", "Ru–H 1.75 Å, order 0.42"], "charge_on_the_first_reactants_atoms_e": -0.04}, {"what": "the reactants' complex", "enthalpy_over_the_free_reactants_at_298_K_kJ_mol": {"ωB97M-V": -50.1, "PW6B95-D3(BJ)": -51.9, "PBE0-D3(BJ)": -50.0, "r²SCAN-D4": -45.6, "range": "6.3 kJ/mol, 13% of their mean size", "signs": "agree"}, "entropy_at_298_K_J_mol_K": -156.0, "parting": ["Ru–C 2.23 Å, order 0.43; summed over that group's 5 donor atoms, 2.04", "Al–H 1.60 Å, order 0.94"], "forming": ["Ru–H 3.46 Å, order 0.00", "Al–C 3.09 Å, order 0.06; summed over that group's 5 donor atoms, 0.08"], "other_bonds_between_the_two": ["Ru–Al 2.83 Å, order 0.27"], "charge_on_the_first_reactants_atoms_e": 0.35}]}], "rates": {"°C": [100, 200, 300, 400], "log10_rate_constant_cm3_per_molecule_and_s": {"ωB97M-V": [-21.6, -19.6, -18.6, -17.8], "PW6B95-D3(BJ)": [-20.1, -18.5, -17.6, -17.0], "PBE0-D3(BJ)": [-20.4, -18.8, -17.9, -17.2], "r²SCAN-D4": [-19.9, -18.5, -17.6, -17.0], "range": [1.7, 1.1, 1.0, 0.8]}, "ωB97M-V_log10_chance_per_collision": [-12.2, -10.3, -9.3, -8.6], "ωB97M-V_limited_at_300_°C_by": "a saddle", "ωB97M-V_tunnelling_factor_at_the_highest_saddle": [1.0, 1.0, 1.0, 1.0]}, "run_times": ["search over shapes, conformers and spins, with the learned potential OrbMol-v2, 4 runs (4 to 22 atoms): 13 to 219 s each on 4 vCPUs (AMD EPYC, Intel Xeon).", "ωB97X-D3(BJ) relaxations and vibrations, and single points in four functionals, in PySCF, 2 runs (13 to 22 atoms): 818 to 4,046 s each on 8 vCPUs (AMD EPYC).", "ωB97X-D3(BJ) relaxations and vibrations, and single points in four functionals, in PySCF, 2 runs (4 to 13 atoms): 15 to 369 s each on 4 vCPUs (AMD EPYC, Intel Xeon).", "search for a reaction's path, with the learned potential OrbMol-v2, 2 runs (26 atoms): 887 to 1,582 s each on 16 vCPUs (AMD EPYC, Intel Xeon).", "ωB97X-D3(BJ) saddle search and vibrations, and single points in four functionals, in PySCF, 3 runs (26 atoms): 1,860 to 10,783 s each on 16 vCPUs (AMD EPYC, Intel Xeon).", "ωB97X-D3(BJ) relaxation of a complex, its vibrations, and single points in four functionals, in PySCF, 4 runs (26 atoms): 3,071 to 3,743 s each on 16 vCPUs (AMD EPYC, Intel Xeon).", "ωB97X-D3(BJ) single points along a path, in PySCF (26 atoms): 1,075 s on 16 vCPUs (Intel Xeon).", "ωB97X-V relaxations and vibrations, and single points in four functionals, in PySCF (13 atoms): 1,012 s on 16 vCPUs (AMD EPYC)."]}